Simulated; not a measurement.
{"material": "Pm-3m Sr₃SnO(100) on I-43d Sc₄C₃(100)", "family": "metals on semiconductors and insulators", "design": {"substrate": "Sc4C3", "film": "Sr3SnO", "fit": 1}, "method": "One abrupt interface between two stoichiometric slabs in vacuum, at 0 K, with the film strained to the substrate. Indices are on the axes of each space group's standard setting. Each crystal was relaxed beforehand in r²SCAN+rVV10 in VASP. The learned potential PET-MAD ranked its faces and endings, and with D3 chose the arrangement, and but for magnetic metals and some other magnets set the film's thinning and inner displacements and each slab's far face, which DFT holds as they are. r²SCAN+rVV10 in our DFT code (PAW, 480 eV, dipole correction) relaxed up to 6 Å on each side of the interface, and the same atoms of each slab alone, for up to three pairs of endings. The values are those of the pair with the highest work of separation less the cost of its two cuts, which is the potential's less what the bare slabs gain in DFT. That pair's bare substrate is then looked up in a table, made once beforehand, of the slabs that this library's calculations relaxed for the same cut of that face. The lowest in the same cell and on the same k-mesh is taken, unless one on another mesh, or in a smaller cell that tiles this one, is clearly lower. Any with more paired anions is passed over. The table's slab is run as it stands, in this cell and on this k-mesh, and here it's 0.25 J/m² lower than the search's own. So the work of separation, the substrate's bare levels and the dipole are that slab's. The bare film is the search's own, and may not be its lowest. The field that carries the joined cell's band edges to the interface is still fitted with the search's own slab. Band edges are those of the unstrained bulk crystals in HSE06, plus any spin–orbit shift, lined up by the atoms' potentials in each slab's middle, and followed to the interface along any field there.", "check_against_measurements": {"summary": "The barriers were compared with published measurements on 249 pairs, whatever face was measured and with a pair's two barriers related by its measured gap, and were 0.45 eV off for electrons and 0.53 for holes (root mean square), with the largest misses on wide gaps. Their differences between two substrates under one metal beat predicting none, though for electrons only narrowly without the gaps of over 5 eV, but those between two metals on one substrate didn't: they were 0.44 eV off against 0.38, though 70% of those measured at 0.2 eV or more had the right sign. The works were compared with those of 62 pairs, mostly from liquid drops on ceramics or glass and then raised by 28% (the median by which the solid metals' calculated surface energies exceed their liquids' measured surface tensions), and were 0.76 J/m² too high on average, most of all on nitrides, SiC and diamond, and their differences were worse than predicting none (1.04 against 0.54 J/m²). The dipole is unchecked. Where two metals' barriers were calculated to differ by 0.65 eV or more, the measured difference was typically a third of that, so a ranking of metals is the calculation's, and may not hold in real contacts. The 25 electron barriers that were calculated at 0.6 eV or less, with 1.5 eV or more for holes, were 0.5 eV too low on average. About a fifth of the library was added after this comparison: most of its magnets, ordered alloys and semimetals, every crystal of over 24 atoms, and those with Pr, Nd or a noble gas. Eleven electron barriers with those metals, seven of them Cr's, were then 0.77 eV off, or 0.43 without Cr on BN, which was 2.2 eV too low. Three more were stopped unfinished.", "properties": {"electron barrier": {"bar": "missed, with an error in a change of substrate of 0.63 eV, against a bar of 0.40 and 1.31 for predicting no change", "least_change_taken_as_resolved": "0.65 eV"}, "hole barrier": {"bar": "missed, with an error in a change of substrate of 0.80 eV, against a bar of 0.40 and 1.71 for predicting no change", "least_change_taken_as_resolved": "0.8 eV"}}, "failed": {"a barrier's change between two metals on one substrate": "an error of 0.44 eV, against a bar of 0.40 and 0.38 for predicting no change", "work of separation": "an error in a change of 1.04 J/m², against a bar of 0.45 and 0.54 for predicting no change"}}, "known_limit": "Against measurements of liquid metals on crystals with a gap, this method's works of separation did worse than predicting no change. They are those of ideal, clean faces, and can be many times the measured ones, above all on diamond, SiC and nitrides.", "warnings": ["Nothing tests how far the two crystals would react in time, or whether this interface could be grown. Other faces, endings or oxygen contents can give very different values."], "caution": "Some of these results are doubtful; see the notes after them.", "substrate": {"formula": "Sc4C3", "space_group": "I-43d", "lattice_lengths_A": [7.194, 7.194, 7.194], "face": "(100)", "cells_in_the_ending": 1, "outer_planes_before_relaxing": "C, Sc₂ at 0.4 Å, C at 0.9 Å, Sc₂ at 1.4 Å (the cut goes through a plane of C₂, and leaves it partly filled, with C)", "on_the_relaxed_bare_face": "each element's outermost atom lies at a depth of 0.0 Å for Sc and 0.9 Å for C", "hse06_gap_eV": 0.97, "r2scan_rvv10_gap_without_spin_orbit_coupling_eV": 0.53, "spin_orbit_coupling_included": false, "bare_ionisation_energy_eV": 3.13, "bare_electron_affinity_eV": 2.16}, "film": {"formula": "Sr3SnO", "space_group": "Pm-3m", "lattice_lengths_A": [5.131, 5.131, 5.131], "face": "(100)", "cells_in_the_ending": 1, "outer_planes_before_relaxing": "Sr₂O, SrSn at 2.6 Å", "on_the_relaxed_bare_face": "each element's outermost atom lies at a depth of 0.0 Å for Sr, 0.2 Å for O and 2.5 Å for Sn", "note": "The lattice lengths are the unstrained crystal's, and the bare levels the strained film's.", "bare_work_function_eV": 2.98}, "fit": "2 cells of Sr₃SnO(100) on 1 of Sc₄C₃(100), with [01-1] along [001], in 51.8 Å² and 121 atoms; the film is strained by −0.9% and −0.9% in the plane and +0.7% along its normal", "values": {"electron_barrier_eV": 0.72, "hole_barrier_eV": 0.25, "work_of_separation_J_per_m2": null, "shortest_distance_across_A": 2.13, "interface_dipole_eV": 0.1}, "standard_errors": {"electron_barrier_eV": 0.04, "hole_barrier_eV": 0.04, "work_of_separation_J_per_m2": null, "shortest_distance_across_A": 0.12, "interface_dipole_eV": 0.28}, "definitions": {"electron_barrier_eV": "The substrate's conduction edge less the Fermi level.", "hole_barrier_eV": "The Fermi level less the substrate's valence edge.", "work_of_separation_J_per_m2": "The energy to part the interface into two relaxed slabs, with the film still strained.", "shortest_distance_across_A": "The shortest distance between an atom of the substrate and one of the film.", "interface_dipole_eV": "How far joining raises the film's levels against the substrate's, from where a common vacuum level puts them.", "standard_errors": "Rough allowances for tied endings or joined cells, a field in a slab, charge in r²SCAN's bands or a semimetal's gap on the k-mesh. They aren't statistical, and leave out the method's own error."}, "search": ["Sc₄C₃ ends, before relaxing and in one cell of its face, in C, Sc₂ at 0.4 Å, C at 0.9 Å, Sc₂ at 1.4 Å (the cut goes through a plane of C₂, and leaves it partly filled, with C)", "Sr₃SnO ends, before relaxing and in one cell of its face, in Sr₂O, SrSn at 2.6 Å"], "other_endings": ["with Sr₃SnO ending in SrSn, Sr₂O at 2.6 Å, the search's own cells rank 0.02 J/m² behind in the same DFT, and that pair was taken no further", "another pair of endings ties with the first, in this ranking or in the potential's alone, so its values could have come first"], "bonding": "shortest distance across 2.13 Å (O–Sc, the film's atom first); contacts within 1.17 times their covalent radii and 0.7 Å of both atoms' shortest: O–Sc 3.9 per nm² at 2.13–2.23 Å, Sr–C 5.8 per nm² at 2.78–3.05 Å, Sr–Sc 3.9 per nm² at 3.30–3.57 Å", "structure": {"cell_A": [[7.194, 0.0, 0.0], [0.0, 7.194, 0.0], [0.0, 0.0, 51.2]], "symbols": "C Sc Sc C Sc Sc C C Sc Sc C Sc Sc C C Sc Sc C Sc Sc C C Sc Sc C Sc Sc C C Sc Sc C Sc Sc C C Sc Sc C Sc Sc C C Sc Sc C Sc Sc C C Sc Sc C Sc Sc C C Sc Sc C Sc Sc C C Sc Sc C Sc Sc C C Sc Sc C Sc Sc C C Sc Sc C Sc Sc C C Sc Sc C Sc Sc C Sr Sn Sr Sr O Sr Sn Sr Sr O Sr Sn Sr Sr O Sr Sn Sr Sr O Sr Sn Sr Sr O Sr Sn Sr Sr O", "substrate_atoms": 91, "positions_from_the_learned_potential_A": [[6.37, 4.83, 7.09], [4.6, 5.8, 6.55], [6.26, 2.55, 7.02], [5.19, 0.57, 7.43], [3.02, 0.51, 8.04], [0.07, 6.89, 7.69], [2.95, 5.46, 8.22], [0.98, 1.9, 8.05], [3.4, 3.33, 8.65], [0.57, 4.15, 8.68], [5.49, 3.53, 9.42], [5.12, 5.69, 9.56], [5.67, 1.4, 9.73], [3.5, 1.03, 10.1], [0.06, 6.43, 9.93], [1.33, 1.52, 10.34], [2.22, 5.86, 10.41], [1.81, 3.69, 10.81], [6.8, 3.94, 11.46], [3.95, 3.26, 11.48], [6.37, 1.78, 11.88], [4.54, 5.43, 11.8], [6.83, 6.83, 12.18], [3.96, 0.36, 12.18], [1.8, 0.0, 12.72], [1.44, 2.16, 13.26], [2.16, 5.03, 13.26], [0.0, 4.5, 13.62], [3.6, 2.7, 13.62], [5.03, 5.03, 13.98], [5.76, 2.16, 13.98], [5.4, 0.0, 14.52], [3.24, 0.36, 15.06], [0.36, 6.83, 15.06], [2.7, 5.4, 15.42], [0.9, 1.8, 15.42], [3.24, 3.24, 15.78], [0.36, 3.96, 15.78], [5.4, 3.6, 16.32], [5.03, 5.76, 16.85], [5.76, 1.44, 16.85], [3.6, 0.9, 17.22], [0.0, 6.29, 17.22], [1.44, 1.44, 17.58], [2.16, 5.76, 17.58], [1.8, 3.6, 18.11], [6.83, 3.96, 18.65], [3.96, 3.24, 18.65], [6.29, 1.8, 19.01], [4.5, 5.4, 19.01], [6.83, 6.83, 19.38], [3.96, 0.36, 19.38], [1.8, 0.0, 19.91], [1.44, 2.16, 20.45], [2.16, 5.03, 20.45], [0.0, 4.5, 20.81], [3.6, 2.7, 20.81], [5.03, 5.03, 21.17], [5.76, 2.16, 21.17], [5.4, 0.0, 21.71], [3.24, 0.36, 22.25], [0.36, 6.83, 22.25], [2.7, 5.4, 22.61], [0.9, 1.8, 22.61], [3.24, 3.24, 22.97], [0.36, 3.96, 22.97], [5.4, 3.6, 23.51], [5.03, 5.76, 24.05], [5.76, 1.44, 24.05], [3.59, 0.9, 24.42], [7.19, 6.28, 24.4], [1.45, 1.46, 24.79], [2.16, 5.77, 24.72], [1.81, 3.62, 25.43], [6.82, 3.95, 25.85], [3.96, 3.2, 25.88], [6.29, 1.8, 26.21], [4.48, 5.36, 26.17], [6.83, 6.85, 26.5], [3.95, 0.29, 26.59], [1.79, 7.18, 27.08], [1.39, 2.16, 27.73], [2.1, 5.01, 27.47], [7.18, 4.49, 28.08], [3.63, 2.91, 28.25], [4.95, 4.99, 28.27], [5.88, 2.08, 28.35], [5.2, 7.16, 28.77], [3.29, 0.97, 29.45], [0.18, 6.57, 29.36], [0.68, 1.51, 29.73], [3.6, 1.84, 44.65], [3.6, 5.43, 44.29], [5.4, 3.64, 41.87], [1.8, 3.64, 41.87], [3.6, 1.84, 41.88], [3.6, 1.84, 39.25], [3.6, 5.43, 39.25], [5.4, 3.64, 36.67], [1.8, 3.64, 36.67], [3.6, 1.84, 36.67], [3.64, 2.03, 34.05], [3.61, 5.4, 34.03], [5.88, 3.33, 31.29], [2.07, 3.81, 30.74], [3.68, 1.66, 31.4], [0.0, 5.43, 44.65], [0.0, 1.84, 44.29], [1.8, 0.04, 41.87], [5.4, 0.04, 41.87], [0.01, 5.44, 41.88], [0.0, 5.43, 39.25], [0.0, 1.84, 39.25], [1.8, 0.04, 36.67], [5.4, 0.04, 36.67], [0.0, 5.43, 36.67], [0.07, 5.26, 34.08], [7.12, 1.86, 34.21], [1.64, 0.29, 32.02], [5.32, 7.04, 31.72], [0.11, 5.6, 31.36]], "relaxed_positions_A": [[6.37, 4.83, 7.09], [4.6, 5.8, 6.55], [6.26, 2.55, 7.02], [5.19, 0.57, 7.43], [3.02, 0.51, 8.04], [0.07, 6.89, 7.69], [2.95, 5.46, 8.22], [0.98, 1.9, 8.05], [3.4, 3.33, 8.65], [0.57, 4.15, 8.68], [5.49, 3.53, 9.42], [5.12, 5.69, 9.56], [5.67, 1.4, 9.73], [3.5, 1.03, 10.1], [0.06, 6.43, 9.93], [1.33, 1.52, 10.34], [2.22, 5.86, 10.41], [1.81, 3.69, 10.81], [6.8, 3.94, 11.46], [3.95, 3.26, 11.48], [6.37, 1.78, 11.88], [4.54, 5.43, 11.8], [6.83, 6.83, 12.18], [3.96, 0.36, 12.18], [1.8, 0.0, 12.72], [1.44, 2.16, 13.26], [2.16, 5.03, 13.26], [0.0, 4.5, 13.62], [3.6, 2.7, 13.62], [5.03, 5.03, 13.98], [5.76, 2.16, 13.98], [5.4, 0.0, 14.52], [3.24, 0.36, 15.06], [0.36, 6.83, 15.06], [2.7, 5.4, 15.42], [0.9, 1.8, 15.42], [3.24, 3.24, 15.78], [0.36, 3.96, 15.78], [5.4, 3.6, 16.32], [5.03, 5.76, 16.85], [5.76, 1.44, 16.85], [3.6, 0.9, 17.22], [0.0, 6.29, 17.22], [1.44, 1.44, 17.58], [2.16, 5.76, 17.58], [1.8, 3.6, 18.11], [6.83, 3.96, 18.65], [3.96, 3.24, 18.65], [6.29, 1.8, 19.01], [4.5, 5.4, 19.01], [6.83, 6.83, 19.38], [3.96, 0.36, 19.38], [1.8, 0.0, 19.91], [1.44, 2.16, 20.45], [2.16, 5.03, 20.45], [0.0, 4.5, 20.81], [3.6, 2.7, 20.81], [5.03, 5.03, 21.17], [5.76, 2.16, 21.17], [5.4, 0.0, 21.71], [3.24, 0.36, 22.25], [0.36, 6.83, 22.25], [2.7, 5.4, 22.61], [0.9, 1.8, 22.61], [3.24, 3.24, 22.97], [0.36, 3.96, 22.97], [5.4, 3.6, 23.51], [5.03, 5.76, 24.05], [5.76, 1.44, 24.05], [3.6, 0.91, 24.41], [7.19, 6.27, 24.39], [1.45, 1.45, 24.8], [2.16, 5.76, 24.75], [1.8, 3.61, 25.39], [6.82, 3.96, 25.86], [3.96, 3.21, 25.9], [6.29, 1.81, 26.2], [4.49, 5.36, 26.17], [6.82, 6.85, 26.53], [3.98, 0.3, 26.58], [1.8, 7.18, 26.98], [1.41, 2.14, 27.69], [2.1, 5.04, 27.55], [7.17, 4.49, 28.06], [3.63, 2.88, 28.2], [4.93, 5.02, 28.3], [5.93, 2.08, 28.38], [5.24, 7.18, 28.7], [3.3, 0.97, 29.44], [0.16, 6.54, 29.39], [0.71, 1.48, 29.68], [3.58, 1.84, 44.7], [3.58, 5.44, 44.33], [5.38, 3.64, 41.91], [1.78, 3.64, 41.91], [3.58, 1.84, 41.93], [3.58, 1.84, 39.29], [3.58, 5.44, 39.29], [5.38, 3.64, 36.71], [1.78, 3.64, 36.71], [3.58, 1.84, 36.71], [3.59, 2.02, 34.11], [3.59, 5.41, 34.14], [5.69, 3.41, 31.39], [1.93, 3.72, 30.78], [3.64, 1.67, 31.42], [-0.02, 5.44, 44.7], [-0.02, 1.84, 44.33], [1.78, 0.04, 41.91], [5.38, 0.05, 41.91], [-0.02, 5.44, 41.93], [-0.02, 5.44, 39.29], [-0.02, 1.84, 39.29], [1.78, 0.04, 36.71], [5.38, 0.04, 36.71], [-0.02, 5.44, 36.71], [0.03, 5.28, 34.12], [7.1, 1.87, 34.21], [1.63, 0.23, 32.01], [5.25, 7.04, 31.75], [-0.0, 5.58, 31.4]], "largest_force_eV_per_A": 0.07}, "notes_on_the_results": {"warnings": ["Alone, the slab of Sc₄C₃ has states deep in its gap, as a face that isn't fully reconstructed does. Its bare levels, the dipole and the work may therefore be far from a real surface's, and so may the line-up where the crystals hardly bond.", "Sr₃SnO has few states at its Fermi level, which its faces, strain or doping can therefore move, and it's calculated without spin–orbit coupling.", "Alone, the slab of Sc₄C₃ has rearranged, moving an atom of C by 2.2 Å. Its bare levels are that slab's, and the work is measured against it.", "The method joins the film to the table's slab again only where under 0.5 J/m² of work is left, so this joined cell is the search's own, and may not be the lowest. A lower one would have a higher work, and could have another line-up and dipole.", "The comparison with measurements had each search's own bare slabs and joined cell, so it doesn't test a work that is found this way."], "why_null": "Values of work_of_separation_J_per_m2 that aren't known to be sound are left out."}, "run_times": ["structure search with the learned potential PET-MAD and D3 (121 atoms): 274 s on 16 vCPUs (AMD EPYC).", "r²SCAN+rVV10 potentials and edges of a bulk crystal in our DFT code (14 atoms): 11 s on 16 vCPUs (Intel Xeon).", "HSE06 band edges of a bulk crystal in our DFT code (14 atoms): 14 s on 16 vCPUs (AMD EPYC).", "r²SCAN+rVV10 relaxation of a slab in our DFT code, 3 runs (30 to 121 atoms): 28 to 858 s each on 16 vCPUs (AMD EPYC).", "r²SCAN+rVV10 single point of a slab in our DFT code (121 atoms): 1,835 s on 60 vCPUs (Intel Xeon).", "r²SCAN+rVV10 relaxation of a slab in our DFT code, 2 runs (91 to 121 atoms): 88 to 287 s each on 16 vCPUs (AMD EPYC).", "r²SCAN+rVV10 single point of a slab in our DFT code, 2 runs (91 to 121 atoms): 139 to 560 s each on 60 vCPUs (Intel Xeon).", "r²SCAN+rVV10 single point of a slab in our DFT code, 2 runs (30 atoms): 172 to 231 s each on 16 vCPUs (AMD EPYC).", "r²SCAN+rVV10 single point of the table's slab in our DFT code (91 atoms): 118 s on 60 vCPUs (Intel Xeon).", "HSE06 band edges of Sc₄C₃, at listed points and over the zone, in our DFT code (14 atoms): 19 s on 16 vCPUs (Intel Xeon)."]}